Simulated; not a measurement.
{"material": "Pmc2₁ AlInN₂(010) [wurtzite (10-10)] on R-3c Al₂O₃(01-12)", "family": "junctions of semiconductors and insulators", "design": {"substrate": "Al2O3", "film": "AlInN2", "fit": 1}, "method": "One abrupt interface between two stoichiometric slabs in vacuum, at 0 K, with the film strained to the substrate. Indices are on the axes of each space group's standard setting. Each crystal was relaxed beforehand in r²SCAN+rVV10 in VASP. The learned potential PET-MAD ranked its faces and endings, and with D3 chose the arrangement, and but for magnetic metals and some other magnets set the film's thinning and inner displacements and each slab's far face, which DFT holds as they are. r²SCAN+rVV10 in our DFT code (PAW, 480 eV, dipole correction) relaxed up to 6 Å on each side of the interface, and the same atoms of each slab alone, for up to three pairs of endings. The values are those of the pair with the highest work of separation less the cost of its two cuts, which is the potential's less what the bare slabs gain in DFT. Band edges are those of the unstrained bulk crystals in HSE06, plus any spin–orbit shift from r²SCAN in VASP, lined up by the atoms' potentials in each slab's middle, and followed to the interface along any field there.", "check_against_measurements": {"summary": "The valence offsets were compared with published measurements on 103 pairs, whatever face was measured, and the conduction offsets on 40, many of them derived from measured gaps. They were 0.91 and 0.93 eV off (root mean square). Half of the valence offsets were within 0.38 eV, but 19 missed by over 1 eV, and the worst by 3.9 eV. Sorted afterwards, those with a face that is said to be made neutral by a partly filled plane, or with a warning of a field, did no better than predicting no change, and those with a gap of over 6 eV were about 1.2 eV off. The work and the dipole are unchecked. About a fifth of the library was added after this comparison: most of its magnets, ordered alloys and semimetals, every crystal of over 24 atoms, and those with Pr, Nd or a noble gas.", "properties": {"valence offset": {"bar": "missed, with a mean error in a change of 0.92 eV, against a bar of 0.35 and 1.76 for predicting no change", "least_change_taken_as_resolved": "0.95 eV"}, "conduction offset": {"bar": "missed, with a mean error in a change of 0.70 eV, against a bar of 0.35 and 1.42 for predicting no change", "least_change_taken_as_resolved": "0.95 eV"}}}, "known_limit": "Our DFT code often warns that a k-mesh, which is shifted off Γ, lacks the crystal's symmetry. For 107 bulk crystals with that warning, the HSE06 gaps were within 0.1 eV of VASP's. Its effect on the slabs is untested.", "warnings": ["Under this face, AlInN₂'s ordered cell has planes with unlike shares of In and Al, where a random alloy's are alike. So its bare levels and the values belong to this ordering and ending, and needn't be the alloy's.", "AlInN₂ is a small ordered cell, which stands for a crystal whose mixed atoms are usually disordered. Its gap and band edges may differ from a random one's by a few tenths of an eV.", "Nothing tests how far the two crystals would react in time, or whether this interface could be grown. Other faces, endings or oxygen contents can give very different values."], "substrate": {"formula": "Al2O3", "space_group": "R-3c", "lattice_lengths_A": [4.749, 4.749, 12.952], "face": "(01-12)", "cells_in_the_ending": 1, "outer_planes_before_relaxing": "O₂, Al₂ at 0.4 Å, O₂ at 1.1 Å, Al₂ at 1.8 Å", "on_the_relaxed_bare_face": "each element's outermost atom lies at a depth of 0.0 Å for O and 0.4 Å for Al", "hse06_gap_eV": 8.2, "r2scan_rvv10_gap_without_spin_orbit_coupling_eV": 7.18, "spin_orbit_coupling_included": false, "bare_ionisation_energy_eV": 8.26, "bare_electron_affinity_eV": 0.07}, "film": {"formula": "AlInN2", "space_group": "Pmc2_1", "lattice_lengths_A": [3.288, 5.762, 5.368], "face": "(010)", "cells_in_the_ending": 1, "outer_planes_before_relaxing": "InN, AlN at 1.0 Å, AlN at 2.7 Å", "on_the_relaxed_bare_face": "each element's outermost atom lies at a depth of 0.0 Å for N, 0.1 Å for In and 0.9 Å for Al", "note": "The lattice lengths are the unstrained crystal's, and the bare levels the strained film's.", "hse06_gap_eV": 2.51, "r2scan_rvv10_gap_without_spin_orbit_coupling_eV": 1.75, "spin_orbit_coupling_included": true, "bare_ionisation_energy_eV": 5.76, "bare_electron_affinity_eV": 3.25}, "fit": "3 cells of AlInN₂(010) on 2 of Al₂O₃(01-12), with [001] along [01-1-1], in 48.6 Å² and 196 atoms; the film is strained by −3.7% and −4.7% in the plane and +3.4% along its normal", "values": {"valence_offset_eV": 2.04, "conduction_offset_eV": -3.64, "work_of_separation_J_per_m2": 1.27, "shortest_distance_across_A": 2.02, "interface_dipole_eV": -0.46, "alignment": "straddling (type I), with the lower conduction edge in AlInN₂ and the higher valence edge in AlInN₂"}, "standard_errors": {}, "definitions": {"valence_offset_eV": "The film's valence edge less the substrate's.", "conduction_offset_eV": "The film's conduction edge less the substrate's.", "work_of_separation_J_per_m2": "The energy to part the interface into two relaxed slabs, with the film still strained.", "shortest_distance_across_A": "The shortest distance between an atom of the substrate and one of the film.", "interface_dipole_eV": "How far joining raises the film's levels against the substrate's, from where a common vacuum level puts them."}, "search": ["the learned potential PET-MAD, with D3's dispersion, relaxed 32 placings, and has a work of separation of 1.30 J/m² for this one", "Al₂O₃ ends, before relaxing and in one cell of its face, in O₂, Al₂ at 0.4 Å, O₂ at 1.1 Å, Al₂ at 1.8 Å", "AlInN₂ ends, before relaxing and in one cell of its face, in InN, AlN at 1.0 Å, AlN at 2.7 Å", "AlInN₂'s indices are on its ordered cell's axes, and its (010) is the (10-10) face of its parent wurtzite"], "other_endings": [], "bonding": "shortest distance across 2.02 Å (N–Al, the film's atom first); contacts within 1.17 times their covalent radii and 0.7 Å of both atoms' shortest: N–Al 4.1 per nm² at 2.02 Å, In–O 4.1 per nm² at 2.12–2.34 Å, In–Al 2.1 per nm² at 2.91 Å", "structure": {"cell_A": [[0.0, 5.115, 0.0], [-9.498, 0.0, 0.0], [0.0, 0.0, 53.76]], "symbols": "O O Al Al O O Al Al O O O O Al Al O O Al Al O O O O Al Al O O Al Al O O O O Al Al O O Al Al O O O O Al Al O O Al Al O O O O Al Al O O Al Al O O O O Al Al O O Al Al O O O O Al Al O O Al Al O O O O Al Al O O Al Al O O O O Al Al O O Al Al O O In N Al N N Al N In In N Al N N Al N In In N Al N N Al N In In N Al N N Al N In In N Al N N Al N In In N Al N N Al N In In N Al N N Al N In In N Al N N Al N In In N Al N N Al N In In N Al N N Al N In In N Al N N Al N In In N Al N N Al N In", "substrate_atoms": 100, "positions_from_the_learned_potential_A": [[-1.61, 1.02, 7.03], [-0.77, 3.57, 7.04], [-0.13, 0.12, 7.44], [-2.24, 2.68, 7.44], [-3.3, 4.15, 7.95], [-3.82, 1.6, 7.95], [-2.39, 0.47, 8.72], [-4.73, 3.03, 8.73], [-0.73, 4.85, 9.17], [-1.64, 2.29, 9.17], [-4.01, 3.12, 10.45], [-3.11, 0.56, 10.45], [-2.37, 2.35, 10.84], [-0.0, 4.91, 10.84], [-0.92, 1.23, 11.54], [-1.45, 3.79, 11.54], [-4.75, 2.68, 12.25], [-2.37, 0.12, 12.25], [-3.1, 1.91, 12.61], [-4.02, 4.47, 12.61], [-1.65, 0.21, 13.95], [-0.73, 2.76, 13.95], [-0.0, 4.55, 14.31], [-2.37, 2.0, 14.31], [-3.29, 3.44, 15.02], [-3.83, 0.88, 15.02], [-2.37, 4.88, 15.72], [-4.75, 2.32, 15.72], [-0.73, 4.11, 16.08], [-1.65, 1.56, 16.08], [-4.02, 2.41, 17.42], [-3.1, 4.97, 17.42], [-2.37, 1.64, 17.78], [-0.0, 4.2, 17.78], [-0.92, 0.53, 18.47], [-1.45, 3.08, 18.46], [-4.77, 1.97, 19.2], [-2.37, 4.52, 19.16], [-3.11, 1.2, 19.56], [-4.01, 3.75, 19.55], [-1.61, 4.56, 20.79], [-0.73, 2.06, 20.89], [-9.46, 3.78, 21.31], [-2.36, 1.33, 21.24], [-3.34, 2.71, 22.06], [-3.88, 0.09, 22.0], [-2.34, 4.21, 22.39], [-4.71, 1.52, 22.97], [-0.87, 3.35, 23.02], [-1.76, 0.71, 22.88], [-6.36, 1.02, 7.03], [-5.51, 3.57, 7.04], [-4.88, 0.12, 7.44], [-6.99, 2.68, 7.44], [-8.05, 4.15, 7.95], [-8.57, 1.6, 7.95], [-7.14, 0.47, 8.72], [-9.48, 3.03, 8.73], [-5.48, 4.85, 9.17], [-6.39, 2.29, 9.17], [-8.76, 3.12, 10.45], [-7.86, 0.56, 10.45], [-7.12, 2.35, 10.84], [-4.75, 4.91, 10.84], [-5.67, 1.23, 11.54], [-6.2, 3.79, 11.54], [-9.5, 2.68, 12.25], [-7.12, 0.12, 12.25], [-7.85, 1.91, 12.61], [-8.77, 4.47, 12.61], [-6.4, 0.21, 13.95], [-5.48, 2.76, 13.95], [-4.75, 4.55, 14.31], [-7.12, 2.0, 14.31], [-8.04, 3.44, 15.02], [-8.58, 0.88, 15.02], [-7.12, 4.88, 15.72], [-9.5, 2.32, 15.72], [-5.48, 4.11, 16.08], [-6.4, 1.56, 16.08], [-8.77, 2.41, 17.42], [-7.85, 4.97, 17.42], [-7.12, 1.64, 17.78], [-4.75, 4.2, 17.78], [-5.67, 0.53, 18.47], [-6.21, 3.09, 18.46], [-9.5, 1.97, 19.22], [-7.13, 4.53, 19.19], [-7.85, 1.2, 19.61], [-8.75, 3.76, 19.58], [-6.4, 4.55, 20.84], [-5.5, 2.09, 20.86], [-4.77, 3.77, 21.24], [-7.11, 1.37, 21.35], [-8.06, 2.76, 22.16], [-8.61, 0.15, 22.17], [-7.02, 4.26, 22.52], [-0.2, 1.51, 23.04], [-5.52, 3.35, 23.18], [-6.31, 0.75, 22.9], [-0.73, 0.97, 46.64], [-0.72, 4.04, 46.73], [-2.31, 3.64, 45.83], [-2.31, 1.8, 45.58], [-2.31, 4.35, 44.07], [-2.31, 1.06, 43.85], [-0.72, 1.54, 42.94], [-0.72, 3.68, 42.87], [-0.72, 1.11, 40.84], [-0.72, 4.08, 40.76], [-2.31, 3.63, 39.82], [-2.3, 1.8, 39.65], [-2.3, 4.36, 38.11], [-2.31, 1.08, 37.94], [-0.72, 1.53, 37.0], [-0.72, 3.67, 36.92], [-0.72, 1.11, 34.88], [-0.72, 4.08, 34.8], [-2.31, 3.63, 33.86], [-2.3, 1.8, 33.69], [-2.3, 4.36, 32.15], [-2.31, 1.08, 31.98], [-0.72, 1.53, 31.04], [-0.72, 3.67, 30.96], [-0.8, 1.12, 28.92], [-0.79, 4.09, 28.84], [-2.33, 3.63, 27.83], [-2.31, 1.79, 27.54], [-2.37, 4.36, 26.04], [-2.3, 1.08, 25.75], [-0.55, 1.5, 25.01], [-0.67, 3.62, 25.12], [-3.89, 0.97, 46.64], [-3.89, 4.04, 46.73], [-5.47, 3.64, 45.83], [-5.47, 1.8, 45.58], [-5.47, 4.35, 44.07], [-5.47, 1.06, 43.85], [-3.89, 1.54, 42.94], [-3.89, 3.68, 42.87], [-3.89, 1.11, 40.84], [-3.89, 4.08, 40.76], [-5.47, 3.63, 39.82], [-5.47, 1.8, 39.65], [-5.47, 4.36, 38.11], [-5.47, 1.08, 37.94], [-3.89, 1.53, 37.0], [-3.89, 3.67, 36.92], [-3.89, 1.11, 34.88], [-3.89, 4.08, 34.8], [-5.47, 3.63, 33.86], [-5.47, 1.8, 33.69], [-5.47, 4.36, 32.15], [-5.47, 1.08, 31.98], [-3.89, 1.53, 31.04], [-3.89, 3.67, 30.96], [-3.82, 1.12, 28.92], [-3.84, 4.09, 28.85], [-5.44, 3.63, 27.99], [-5.42, 1.8, 27.78], [-5.42, 4.38, 26.31], [-5.46, 1.08, 26.06], [-3.99, 1.49, 24.84], [-4.04, 3.62, 24.98], [-7.06, 0.97, 46.64], [-7.06, 4.04, 46.73], [-8.64, 3.64, 45.83], [-8.64, 1.8, 45.58], [-8.64, 4.35, 44.07], [-8.64, 1.06, 43.85], [-7.06, 1.54, 42.94], [-7.06, 3.68, 42.87], [-7.05, 1.11, 40.84], [-7.05, 4.08, 40.76], [-8.64, 3.63, 39.82], [-8.64, 1.8, 39.65], [-8.64, 4.36, 38.11], [-8.64, 1.08, 37.94], [-7.05, 1.53, 37.0], [-7.05, 3.67, 36.92], [-7.05, 1.11, 34.88], [-7.05, 4.08, 34.8], [-8.64, 3.63, 33.86], [-8.64, 1.8, 33.69], [-8.64, 4.36, 32.15], [-8.64, 1.08, 31.98], [-7.05, 1.53, 31.04], [-7.05, 3.67, 30.96], [-7.03, 1.11, 28.94], [-7.05, 4.09, 28.87], [-8.67, 3.62, 28.02], [-8.67, 1.79, 27.85], [-8.68, 4.36, 26.33], [-8.63, 1.08, 26.14], [-7.07, 1.52, 25.37], [-7.05, 3.54, 25.35]], "relaxed_positions_A": [[-1.61, 1.02, 7.03], [-0.77, 3.57, 7.04], [-0.13, 0.12, 7.44], [-2.24, 2.68, 7.44], [-3.3, 4.15, 7.95], [-3.82, 1.6, 7.95], [-2.39, 0.47, 8.72], [-4.73, 3.03, 8.73], [-0.73, 4.85, 9.17], [-1.64, 2.29, 9.17], [-4.01, 3.12, 10.45], [-3.11, 0.56, 10.45], [-2.37, 2.35, 10.84], [-0.0, 4.91, 10.84], [-0.92, 1.23, 11.54], [-1.45, 3.79, 11.54], [-4.75, 2.68, 12.25], [-2.37, 0.12, 12.25], [-3.1, 1.91, 12.61], [-4.02, 4.47, 12.61], [-1.65, 0.21, 13.95], [-0.73, 2.76, 13.95], [0.0, 4.55, 14.31], [-2.37, 2.0, 14.31], [-3.29, 3.44, 15.02], [-3.83, 0.88, 15.02], [-2.37, 4.88, 15.72], [-4.75, 2.32, 15.72], [-0.73, 4.11, 16.08], [-1.65, 1.56, 16.08], [-4.02, 2.41, 17.42], [-3.1, 4.97, 17.42], [-2.37, 1.64, 17.78], [0.0, 4.2, 17.78], [-0.92, 0.53, 18.47], [-1.45, 3.08, 18.47], [-4.76, 1.97, 19.2], [-2.37, 4.52, 19.15], [-3.11, 1.2, 19.57], [-4.01, 3.75, 19.56], [-1.61, 4.56, 20.79], [-0.72, 2.06, 20.9], [-9.47, 3.78, 21.31], [-2.36, 1.32, 21.25], [-3.34, 2.7, 22.07], [-3.88, 0.09, 22.0], [-2.34, 4.21, 22.39], [-4.72, 1.52, 22.96], [-0.87, 3.35, 23.01], [-1.76, 0.71, 22.88], [-6.36, 1.02, 7.03], [-5.51, 3.57, 7.04], [-4.88, 0.12, 7.44], [-6.99, 2.68, 7.44], [-8.05, 4.15, 7.95], [-8.57, 1.6, 7.95], [-7.14, 0.47, 8.72], [-9.48, 3.03, 8.73], [-5.48, 4.85, 9.17], [-6.39, 2.29, 9.17], [-8.76, 3.12, 10.45], [-7.86, 0.56, 10.45], [-7.12, 2.35, 10.84], [-4.75, 4.91, 10.84], [-5.67, 1.23, 11.54], [-6.2, 3.79, 11.54], [-9.5, 2.68, 12.25], [-7.12, 0.12, 12.25], [-7.85, 1.91, 12.61], [-8.77, 4.47, 12.61], [-6.4, 0.21, 13.95], [-5.48, 2.76, 13.95], [-4.75, 4.55, 14.31], [-7.12, 2.0, 14.31], [-8.04, 3.44, 15.02], [-8.58, 0.88, 15.02], [-7.12, 4.88, 15.72], [-9.5, 2.32, 15.72], [-5.48, 4.11, 16.08], [-6.4, 1.56, 16.08], [-8.77, 2.41, 17.42], [-7.85, 4.97, 17.42], [-7.12, 1.64, 17.78], [-4.75, 4.2, 17.78], [-5.67, 0.53, 18.49], [-6.21, 3.09, 18.47], [-9.5, 1.96, 19.22], [-7.13, 4.53, 19.19], [-7.85, 1.2, 19.62], [-8.75, 3.75, 19.59], [-6.4, 4.55, 20.85], [-5.49, 2.08, 20.88], [-4.77, 3.77, 21.24], [-7.11, 1.36, 21.35], [-8.06, 2.76, 22.17], [-8.61, 0.15, 22.18], [-7.02, 4.26, 22.52], [-0.2, 1.51, 23.02], [-5.52, 3.36, 23.19], [-6.32, 0.74, 22.92], [-0.73, 0.97, 46.66], [-0.72, 4.04, 46.75], [-2.31, 3.63, 45.85], [-2.31, 1.8, 45.6], [-2.31, 4.34, 44.09], [-2.31, 1.06, 43.87], [-0.73, 1.53, 42.96], [-0.72, 3.67, 42.89], [-0.72, 1.11, 40.86], [-0.72, 4.08, 40.78], [-2.31, 3.63, 39.84], [-2.31, 1.79, 39.67], [-2.31, 4.35, 38.13], [-2.31, 1.07, 37.96], [-0.72, 1.52, 37.02], [-0.72, 3.66, 36.94], [-0.72, 1.11, 34.9], [-0.72, 4.08, 34.82], [-2.31, 3.63, 33.88], [-2.31, 1.79, 33.71], [-2.31, 4.35, 32.17], [-2.31, 1.07, 32.0], [-0.72, 1.52, 31.06], [-0.72, 3.66, 30.98], [-0.8, 1.12, 28.93], [-0.79, 4.08, 28.85], [-2.33, 3.63, 27.83], [-2.31, 1.79, 27.55], [-2.37, 4.36, 26.05], [-2.29, 1.08, 25.75], [-0.55, 1.5, 25.01], [-0.67, 3.63, 25.11], [-3.89, 0.97, 46.66], [-3.89, 4.04, 46.75], [-5.47, 3.63, 45.85], [-5.48, 1.8, 45.6], [-5.47, 4.34, 44.09], [-5.47, 1.06, 43.87], [-3.89, 1.53, 42.96], [-3.89, 3.67, 42.89], [-3.89, 1.11, 40.86], [-3.89, 4.08, 40.78], [-5.47, 3.63, 39.84], [-5.47, 1.79, 39.67], [-5.47, 4.35, 38.13], [-5.47, 1.07, 37.96], [-3.89, 1.52, 37.02], [-3.89, 3.66, 36.94], [-3.89, 1.11, 34.9], [-3.89, 4.08, 34.82], [-5.47, 3.63, 33.88], [-5.47, 1.79, 33.71], [-5.47, 4.35, 32.17], [-5.47, 1.07, 32.0], [-3.89, 1.52, 31.06], [-3.89, 3.66, 30.98], [-3.82, 1.12, 28.92], [-3.84, 4.09, 28.87], [-5.44, 3.63, 28.01], [-5.42, 1.8, 27.8], [-5.42, 4.38, 26.32], [-5.45, 1.08, 26.06], [-3.99, 1.49, 24.84], [-4.04, 3.62, 24.98], [-7.06, 0.97, 46.66], [-7.06, 4.04, 46.75], [-8.64, 3.63, 45.85], [-8.64, 1.8, 45.6], [-8.64, 4.34, 44.09], [-8.64, 1.06, 43.87], [-7.06, 1.53, 42.96], [-7.06, 3.67, 42.89], [-7.06, 1.11, 40.86], [-7.06, 4.08, 40.78], [-8.64, 3.63, 39.84], [-8.64, 1.79, 39.67], [-8.64, 4.35, 38.13], [-8.64, 1.07, 37.96], [-7.06, 1.52, 37.02], [-7.06, 3.66, 36.94], [-7.06, 1.11, 34.9], [-7.06, 4.08, 34.82], [-8.64, 3.63, 33.88], [-8.64, 1.79, 33.71], [-8.64, 4.35, 32.17], [-8.64, 1.07, 32.0], [-7.06, 1.52, 31.06], [-7.06, 3.66, 30.98], [-7.03, 1.11, 28.95], [-7.05, 4.08, 28.89], [-8.66, 3.62, 28.02], [-8.67, 1.79, 27.86], [-8.67, 4.37, 26.33], [-8.63, 1.08, 26.13], [-7.06, 1.52, 25.37], [-7.04, 3.53, 25.34]], "largest_force_eV_per_A": 0.032}, "run_times": ["structure search with the learned potential PET-MAD and D3 (196 atoms): 408 s on 16 vCPUs (Intel Xeon).", "r²SCAN+rVV10 potentials and edges of a bulk crystal in our DFT code, 2 runs (8 to 10 atoms): 5 to 8 s each on 16 vCPUs (AMD EPYC).", "HSE06 band edges of a bulk crystal in our DFT code, 2 runs (8 to 10 atoms): 9 to 20 s each on 16 vCPUs (AMD EPYC, Intel Xeon).", "r²SCAN+rVV10 relaxation of a slab in our DFT code, 3 runs (96 to 196 atoms): 44 to 329 s each on 16 vCPUs (AMD EPYC).", "r²SCAN+rVV10 single point of a slab in our DFT code, 3 runs (96 to 196 atoms): 17 to 86 s each on 16 vCPUs (AMD EPYC)."]}